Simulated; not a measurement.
{"subject": "Diffusion of O in place of N, with one N vacancy, along the Σ3 (112)[1-10] symmetric tilt boundary of TiN (rock salt)", "series": ["Vacancies, alone or with a guest, diffusing along the Σ3 (112)[1-10] symmetric tilt boundary of TiN (rock salt), in which the moving element changes", "Diffusion of O in place of N, with one N vacancy, along grain boundaries of TiN (rock salt), in which the boundary changes"], "method": "Plane-wave PAW r²SCAN, at a cutoff of 540 eV, with no spin–orbit coupling, zero-point energy, tunnelling or entropy. The periodic cell has 240 sites and one defect, 9.5 Å from its images. Its size is fixed, as are the atoms at its second boundary, 13.4 Å away. The perfect crystal's cell has 128 sites, and meshes that are about as dense. A learned potential proposed the defect's forms and the hops between them, some of several atoms at once, within about 4.5 Å of the boundary. An optimiser of ours then relaxed on r²SCAN's forces the forms that might be lowest, and the forms and saddles of the lowest routes, aiming at 0.03 eV/Å, on 4 k-points and with a Gaussian smearing of 0.25 eV. Those runs had no spin. It passed by those of the host's hops that the potential, corrected by the case's DFT results, put about 0.3 eV or more under their route's top. Hops in which atoms pass from site to site in a ring round the cell were left out. Each relaxed hop was traced from end to end, in steps that move no atom by more than about 1 Å, so a short one may have no points but its ends and its top. No frequencies were calculated. Each energy is a single point on 24 k-points, with a search for lower electronic states, extrapolated from a smearing of 0.15 eV. There the program solves a few k-points and interpolates to the rest, and the search's trials take a coarser mesh. The other methods are such single points on r²SCAN's deciding structures, on 24 k-points, scaled to their own volume of TiN: PBEsol (510 eV, lengths × 0.9931) and RPBE (510 eV, lengths × 1.01). Lengths, charges and moments are r²SCAN's. A route is a chain of hops that carries O on without end, at least partly along the named direction, and its migration barrier is its highest point over that defect's lowest form. A guest and its vacancy or extra atom travel together, within about half the cell's width, so routes on which they part are left out. Of the host's atoms only N was sent from site to site, so forms and routes with antisites weren't sought, though any that turned up count. They could raise or lower the barrier. Each migration barrier counts from the lowest state in its own cell, so where the boundary binds the mover it can have a higher one than the crystal and still carry more.", "known_errors": "In random cases without a gap, a second search, twice as hard and on another potential, changed the easiest direction's value by 0.03 eV on average (2% of the mean value), and by over 0.1 eV in 4 of 32, and the other direction's by 0.02 eV on average (1% of the mean value), and by over 0.1 eV in 3 of 32. In tests, mostly of metals' grain boundaries, a new search in a cell of about twice the area changed the easiest direction's value by 0.15 eV on average (8% of the mean value), and by over 0.1 eV in 7 of 12, and the other direction's by 0.13 eV on average (6% of the mean value), and by over 0.1 eV in 3 of 11. One ordered boundary or interface at 0 K isn't a real one, which is more disordered and has many routes.", "lab_check": "Too few measurements could be compared to pass or fail our migration barriers in conducting compounds. The mean error of r²SCAN was 1.56 eV for 3 loosely measured activation energies of guests in films of TiN (205% of their size, with all of ours too high). Such measurements disagree widely, and a film may have open gaps between its grains.", "clean_boundary": {"method": "r²SCAN", "crystal": "rock salt", "sigma": 3, "disorientation_deg": 60.0, "energy_J_m2": 2.389, "excess_volume_A": 0.42, "roomiest_hole_radius_A": 1.92, "roomiest_hole_radius_in_the_bulk_A": 1.83, "repeat_in_coincidence_cells": 1, "found_by": "A search of 555 trials on interatomic potentials, ranked by the learned PET-MAD, varied the grains' slide, the boundary's number of atoms and its repeat, at the crystal's composition. r²SCAN relaxed the lowest candidates, and this is the lowest of those that ended soundly, or the simplest that ties with it."}, "in_the_perfect_crystal": [{"defect": "O in place of N, with one N vacancy", "searched": {"PET-MAD": {"starts": 20, "forms": 9, "paths": 31}, "r²SCAN": {"forms": 6, "paths": 2}}, "forms": [{"form": "A", "O": {"neighbours_A": {"Ti": [2.2, 2.21, 2.21, 2.21, 2.21, 2.21]}, "next_atom_beyond_those_A": 2.98, "Voronoi_volume_A3": 10.6, "from_the_nearest_N_site_A": 0.0}, "emptiest_N_site_before_it_was_emptied": {"neighbours_A": {"Ti": [2.12, 2.12, 2.12, 2.12, 2.12, 2.12]}, "next_atom_beyond_those_A": 2.99, "Voronoi_volume_A3": 9.5}, "nearest_atom_to_that_site_now_A": 2.19, "O_to_that_A": 5.18, "over_the_lowest_form_eV": {"r²SCAN": 0.0}}, {"form": "B", "O": {"neighbours_A": {"Ti": [2.2, 2.2, 2.2, 2.2, 2.21, 2.21]}, "next_atom_beyond_those_A": 2.97, "Voronoi_volume_A3": 10.6, "from_the_nearest_N_site_A": 0.0}, "emptiest_N_site_before_it_was_emptied": {"neighbours_A": {"Ti": [2.12, 2.12, 2.12, 2.12, 2.12, 2.12]}, "next_atom_beyond_those_A": 2.99, "Voronoi_volume_A3": 9.5}, "nearest_atom_to_that_site_now_A": 2.18, "O_to_that_A": 5.99, "over_the_lowest_form_eV": {"r²SCAN": 0.02}}, {"form": "C", "O": {"neighbours_A": {"Ti": [2.18, 2.18, 2.2, 2.2, 2.21, 2.21]}, "next_atom_beyond_those_A": 2.97, "Voronoi_volume_A3": 10.5, "from_the_nearest_N_site_A": 0.0}, "emptiest_N_site_before_it_was_emptied": {"neighbours_A": {"Ti": [2.12, 2.12, 2.12, 2.12, 2.12, 2.12]}, "next_atom_beyond_those_A": 2.99, "Voronoi_volume_A3": 9.5}, "nearest_atom_to_that_site_now_A": 2.18, "O_to_that_A": 2.99, "over_the_lowest_form_eV": {"r²SCAN": 0.1}}, {"form": "D", "O": {"neighbours_A": {"Ti": [1.84, 1.84, 2.06, 2.06], "N": [2.32, 2.32]}, "next_atom_beyond_those_A": 3.03, "Voronoi_volume_A3": 10.5, "from_the_nearest_N_site_A": 1.59, "Bader_charge_e": -1.33}, "emptiest_N_site_before_it_was_emptied": {"neighbours_A": {"Ti": [2.12, 2.12, 2.12, 2.12, 2.12, 2.12]}, "next_atom_beyond_those_A": 2.99, "Voronoi_volume_A3": 9.5}, "nearest_atom_to_that_site_now_A": 1.6, "O_to_that_A": 1.6, "over_the_lowest_form_eV": {"r²SCAN": 2.69}}], "main_hops": [{"hop": 1, "between_forms": ["D", "C"], "atoms_that_move_A": [["O", 1.59]], "O_at_the_top": {"neighbours_A": {"Ti": [1.84, 1.84, 2.05, 2.29], "N": [2.39, 2.39]}, "next_atom_beyond_those_A": 2.9, "Voronoi_volume_A3": 10.8, "Bader_charge_e": -1.34}, "top_over_its_two_ends_eV": {"r²SCAN": [0.06, 2.65]}, "top_over_the_lowest_form_eV": {"r²SCAN": 2.75}}, {"hop": 2, "between_forms": ["C", "C"], "atoms_that_move_A": [["N", 2.95]], "N_at_the_top": {"neighbours_A": {"Ti": [1.82, 1.85, 1.99, 2.17]}, "next_atom_beyond_those_A": 2.38, "Voronoi_volume_A3": 10.5, "Bader_charge_e": -1.62}, "top_over_its_two_ends_eV": {"r²SCAN": [3.31, 3.31]}, "top_over_the_lowest_form_eV": {"r²SCAN": 3.41}}], "lowest_route_in_any_direction": {"hops_in_a_repeat": 5, "repeat_A": 3.0, "highest_hop": 2, "migration_barrier_eV": {"r²SCAN": 3.41, "PBEsol": 3.36, "RPBE": 3.01}}}], "at_the_boundary": [{"defect": "O in place of N, with one N vacancy", "searched": {"PET-MAD": {"starts": 107, "forms": 100, "paths": 500}, "r²SCAN": {"forms": 17, "paths": 12, "further_tops_looked_at": 9}}, "forms": [{"form": "A", "O": {"height_A": 1.26, "neighbours_A": {"Ti": [2.02, 2.1, 2.1, 2.24, 2.24], "N": [2.43]}, "next_atom_beyond_those_A": 2.82, "Voronoi_volume_A3": 10.6, "from_the_nearest_N_site_A": 0.06, "Bader_charge_e": -1.35}, "emptiest_N_site_before_it_was_emptied": {"height_A": 1.2, "neighbours_A": {"Ti": [1.99, 2.04, 2.04, 2.17, 2.17], "N": [2.4]}, "next_atom_beyond_those_A": 2.87, "Voronoi_volume_A3": 10.1}, "nearest_atom_to_that_site_now_A": 2.03, "O_to_that_A": 5.98, "over_the_lowest_form_eV": {"r²SCAN": 0.0}}, {"form": "B", "O": {"height_A": 1.25, "neighbours_A": {"Ti": [2.02, 2.08, 2.11, 2.25, 2.26], "N": [2.41]}, "next_atom_beyond_those_A": 2.81, "Voronoi_volume_A3": 10.7, "from_the_nearest_N_site_A": 0.05, "Bader_charge_e": -1.37}, "emptiest_N_site_before_it_was_emptied": {"height_A": 1.2, "neighbours_A": {"Ti": [1.99, 2.04, 2.04, 2.17, 2.17], "N": [2.4]}, "next_atom_beyond_those_A": 2.87, "Voronoi_volume_A3": 10.1}, "nearest_atom_to_that_site_now_A": 2.03, "O_to_that_A": 3.0, "over_the_lowest_form_eV": {"r²SCAN": 0.03}}, {"form": "C", "O": {"height_A": 1.25, "neighbours_A": {"Ti": [2.01, 2.11, 2.11, 2.2, 2.24], "N": [2.41]}, "next_atom_beyond_those_A": 2.8, "Voronoi_volume_A3": 10.5, "from_the_nearest_N_site_A": 0.07, "Bader_charge_e": -1.35}, "emptiest_N_site_before_it_was_emptied": {"height_A": 1.2, "neighbours_A": {"Ti": [1.99, 2.04, 2.04, 2.17, 2.17], "N": [2.4]}, "next_atom_beyond_those_A": 2.87, "Voronoi_volume_A3": 10.1}, "nearest_atom_to_that_site_now_A": 2.04, "O_to_that_A": 3.88, "over_the_lowest_form_eV": {"r²SCAN": 0.04}}, {"form": "D", "O": {"height_A": 0.04, "neighbours_A": {"Ti": [2.2, 2.2, 2.22, 2.24, 2.41, 2.5]}, "next_atom_beyond_those_A": 2.89, "Voronoi_volume_A3": 12.5, "from_the_nearest_N_site_A": 0.05, "Bader_charge_e": -1.42}, "emptiest_N_site_before_it_was_emptied": {"height_A": 1.2, "neighbours_A": {"Ti": [1.99, 2.04, 2.04, 2.17, 2.17], "N": [2.4]}, "next_atom_beyond_those_A": 2.87, "Voronoi_volume_A3": 10.1}, "nearest_atom_to_that_site_now_A": 2.04, "O_to_that_A": 3.32, "over_the_lowest_form_eV": {"r²SCAN": 0.26}}, {"form": "E", "O": {"height_A": 1.1, "neighbours_A": {"Ti": [2.08, 2.15, 2.15, 2.23, 2.23]}, "next_atom_beyond_those_A": 2.89, "Voronoi_volume_A3": 12.3, "from_the_nearest_N_site_A": 0.11, "Bader_charge_e": -1.41}, "emptiest_N_site_before_it_was_emptied": {"height_A": 1.2, "neighbours_A": {"Ti": [1.99, 2.04, 2.04, 2.17, 2.17], "N": [2.4]}, "next_atom_beyond_those_A": 2.87, "Voronoi_volume_A3": 10.1}, "nearest_atom_to_that_site_now_A": 2.03, "O_to_that_A": 2.3, "over_the_lowest_form_eV": {"r²SCAN": 0.31}}, {"form": "F", "O": {"height_A": 1.27, "neighbours_A": {"Ti": [2.02, 2.09, 2.12, 2.24, 2.24], "N": [2.45]}, "next_atom_beyond_those_A": 2.82, "Voronoi_volume_A3": 10.9, "from_the_nearest_N_site_A": 0.07, "Bader_charge_e": -1.36}, "emptiest_N_site_before_it_was_emptied": {"height_A": 0.0, "neighbours_A": {"Ti": [2.2, 2.2, 2.2, 2.2, 2.32, 2.32]}, "next_atom_beyond_those_A": 2.95, "Voronoi_volume_A3": 11.8}, "nearest_atom_to_that_site_now_A": 2.27, "O_to_that_A": 3.35, "over_the_lowest_form_eV": {"r²SCAN": 0.62}}, {"form": "G", "O": {"height_A": 0.0, "neighbours_A": {"Ti": [2.17, 2.17, 2.22, 2.22]}, "next_atom_beyond_those_A": 2.54, "Voronoi_volume_A3": 13.0, "from_the_nearest_N_site_A": 0.09, "Bader_charge_e": -1.42}, "emptiest_N_site_before_it_was_emptied": {"height_A": 0.0, "neighbours_A": {"Ti": [2.2, 2.2, 2.2, 2.2, 2.32, 2.32]}, "next_atom_beyond_those_A": 2.95, "Voronoi_volume_A3": 11.8}, "nearest_atom_to_that_site_now_A": 2.26, "O_to_that_A": 2.95, "over_the_lowest_form_eV": {"r²SCAN": 0.89}}], "main_hops": [{"hop": 1, "between_forms": ["B", "B"], "atoms_that_move_A": [["O", 3.0]], "O_at_the_top": {"height_A": 1.33, "neighbours_A": {"Ti": [1.84, 1.89]}, "next_atom_beyond_those_A": 2.09, "Voronoi_volume_A3": 11.2, "Bader_charge_e": -1.31}, "top_over_its_two_ends_eV": {"r²SCAN": [1.76, 1.76]}, "top_over_the_lowest_form_eV": {"r²SCAN": 1.78}}, {"hop": 2, "between_forms": ["C", "E"], "atoms_that_move_A": [["N", 3.01]], "N_at_the_top": {"height_A": 1.33, "neighbours_A": {"Ti": [1.82, 1.85]}, "next_atom_beyond_those_A": 2.06, "Voronoi_volume_A3": 10.9, "Bader_charge_e": -1.56}, "top_over_its_two_ends_eV": {"r²SCAN": [2.6, 2.32]}, "top_over_the_lowest_form_eV": {"r²SCAN": 2.63}}, {"hop": 3, "between_forms": ["F", "D"], "atoms_that_move_A": [["O", 3.36]], "O_at_the_top": {"height_A": 0.93, "neighbours_A": {"Ti": [1.8, 1.96]}, "next_atom_beyond_those_A": 2.42, "Voronoi_volume_A3": 12.9, "Bader_charge_e": -1.25}, "top_over_its_two_ends_eV": {"r²SCAN": [2.48, 2.84]}, "top_over_the_lowest_form_eV": {"r²SCAN": 3.1}}, {"hop": 4, "between_forms": ["G", "D"], "atoms_that_move_A": [["N", 3.28]], "N_at_the_top": {"height_A": 0.87, "neighbours_A": {"Ti": [1.82, 1.95]}, "next_atom_beyond_those_A": 2.31, "Voronoi_volume_A3": 12.9, "Bader_charge_e": -1.48}, "top_over_its_two_ends_eV": {"r²SCAN": [3.04, 3.68]}, "top_over_the_lowest_form_eV": {"r²SCAN": 3.93}}], "lowest_route_along_[1-10]": {"hops_in_a_repeat": 5, "repeat_A": {"[1-10]": 2.99, "[11-1]": 0.0}, "highest_hop": 2, "migration_barrier_eV": {"r²SCAN": 2.63, "PBEsol": 2.67, "RPBE": 2.33}}, "lowest_route_along_[11-1]": {"hops_in_a_repeat": 15, "repeat_A": {"[1-10]": 2.99, "[11-1]": 7.33}, "highest_hop": 4, "migration_barrier_eV": {"r²SCAN": 3.93, "PBEsol": 3.84, "RPBE": 3.35}}}], "result": {"in the perfect crystal": {"migration_barrier_eV": {"r²SCAN": 3.41, "PBEsol": 3.36, "RPBE": 3.01}}, "along [1-10]": {"migration_barrier_eV": {"r²SCAN": 2.63, "PBEsol": 2.67, "RPBE": 2.33}}, "along [11-1]": {"migration_barrier_eV": {"r²SCAN": 3.93, "PBEsol": 3.84, "RPBE": 3.35}}, "segregation_energy_eV_negative_if_bound": {"r²SCAN": -1.15, "PBEsol": -1.14, "RPBE": -0.97}, "easiest_top_over_the_lowest_state_in_the_perfect_crystal_eV": {"r²SCAN": 1.48, "PBEsol": 1.53, "RPBE": 1.36}, "easiest_direction_less_the_perfect_crystal_eV": {"r²SCAN": -0.77, "PBEsol": -0.69, "RPBE": -0.68}, "agreement": "The methods agree on the sign. In r²SCAN, PBEsol and RPBE the migration barrier is lower along the boundary. They span 0.09 eV, or 12% of the largest.", "with_the_segregation_energy_counted": {"about": "That difference plus the segregation energy is the change in the activation energy of the flux that this defect carries, while it's dilute and in equilibrium with the perfect crystal. A strongly bound one soon fills its sites, and then gains less. Another defect may carry more.", "easiest_direction_less_the_perfect_crystal_eV": {"r²SCAN": -1.93, "PBEsol": -1.83, "RPBE": -1.65}, "agreement": "The methods agree on the sign. In r²SCAN, PBEsol and RPBE that flux has a lower activation energy along the boundary. They span 0.28 eV, or 15% of the largest."}, "log10_rates": {"about": "The common logarithm of (kT/h) exp(−E/kT), per second, with that migration barrier as E. The prefactor is assumed, and entropies and correlation are left out, so it may be off by a few powers of ten. It's for a defect that is already there.", "at_100_C": {"easiest direction": {"r²SCAN": -22.6, "PBEsol": -23.2, "RPBE": -18.6, "spread": 4.6}, "perfect crystal": {"r²SCAN": -33.2, "PBEsol": -32.5, "RPBE": -27.8, "spread": 5.4}}, "at_400_C": {"easiest direction": {"r²SCAN": -6.5, "PBEsol": -6.8, "RPBE": -4.3, "spread": 2.5}, "perfect crystal": {"r²SCAN": -12.4, "PBEsol": -12.0, "RPBE": -9.4, "spread": 3.0}}}}, "structures": {"of": "O in place of N, with one N vacancy, at the boundary, relaxed in r²SCAN", "cell_A": [[5.9852, 7.3304, 0.0], [-5.9852, 7.3304, 0.0], [0.0, 0.0, 26.7566]], "boundary_at_z_A": 13.38, "symbols": "Ti Ti Ti Ti Ti Ti Ti Ti Ti Ti Ti Ti Ti Ti Ti Ti Ti Ti Ti Ti N N N N N N N N N N N N N N N N N N N N Ti Ti Ti Ti Ti Ti Ti Ti Ti Ti Ti Ti Ti Ti Ti Ti Ti Ti Ti Ti Ti Ti Ti Ti Ti Ti Ti Ti Ti Ti Ti Ti Ti Ti Ti Ti Ti Ti Ti Ti Ti Ti Ti Ti Ti Ti Ti Ti Ti Ti Ti Ti Ti Ti Ti Ti Ti Ti Ti Ti Ti Ti Ti Ti Ti Ti Ti Ti Ti Ti Ti Ti Ti Ti Ti Ti Ti Ti Ti Ti Ti Ti Ti Ti Ti Ti Ti Ti Ti Ti Ti Ti Ti Ti Ti Ti Ti Ti Ti Ti N N N N N N N N N N N N N N N N N N N N N N N N N N N N N N N N N N N N N N N N N N N N N N N N N N N N N N N N N N N N N N N N N N N N N N N N N N N N N N N N N N N N N N N N N N N N N N N N N N O", "lowest_form_A": [[-2.24, 11.2, 0.0], [-0.75, 8.59, 1.25], [-2.24, 13.46, 1.82], [-2.24, 13.46, 24.94], [-0.75, 8.59, 25.5], [0.75, 3.87, 0.0], [2.24, 1.26, 1.25], [0.75, 6.13, 1.82], [0.75, 6.13, 24.94], [2.24, 1.26, 25.5], [0.75, 11.2, 0.0], [2.24, 8.59, 1.25], [0.75, 13.46, 1.82], [0.75, 13.46, 24.94], [2.24, 8.59, 25.5], [3.74, 11.2, 0.0], [5.24, 8.59, 1.25], [3.74, 13.46, 1.82], [3.74, 13.46, 24.94], [5.24, 8.59, 25.5], [-2.24, 7.58, 0.0], [-0.75, 12.22, 1.2], [-2.24, 9.83, 1.9], [-2.24, 9.83, 24.85], [-0.75, 12.22, 25.56], [0.75, 0.25, 0.0], [2.24, 4.88, 1.2], [0.75, 2.5, 1.9], [0.75, 2.5, 24.85], [2.24, 4.88, 25.56], [0.75, 7.58, 0.0], [2.24, 12.22, 1.2], [0.75, 9.83, 1.9], [0.75, 9.83, 24.85], [2.24, 12.22, 25.56], [3.74, 7.58, 0.0], [5.24, 12.22, 1.2], [3.74, 9.83, 1.9], [3.74, 9.83, 24.85], [5.24, 12.22, 25.56], [-0.75, 11.0, 2.78], [-2.24, 8.56, 3.7], [-0.75, 13.46, 4.5], [-2.24, 11.0, 5.42], [-0.76, 8.55, 6.26], [-2.25, 13.4, 7.13], [-0.74, 10.99, 7.96], [-2.24, 8.53, 8.9], [-0.75, 13.45, 9.71], [-2.25, 11.01, 10.52], [-0.71, 8.45, 11.6], [-2.24, 13.4, 12.13], [-0.74, 10.82, 13.41], [-2.24, 13.42, 14.62], [-0.75, 8.56, 15.2], [-2.25, 11.01, 16.16], [-0.75, 13.45, 17.06], [-2.25, 8.55, 17.86], [-0.75, 11.01, 18.78], [-2.25, 13.44, 19.63], [-0.75, 8.57, 20.49], [-2.24, 11.01, 21.34], [-0.75, 13.47, 22.26], [-2.24, 8.56, 23.05], [-0.75, 11.01, 23.97], [2.25, 3.67, 2.78], [0.74, 1.22, 3.7], [2.24, 6.13, 4.49], [0.75, 3.66, 5.43], [2.25, 1.23, 6.26], [0.74, 6.09, 7.12], [2.24, 3.66, 7.96], [0.75, 1.23, 8.89], [2.24, 6.12, 9.71], [0.75, 3.63, 10.61], [2.2, 1.12, 11.6], [0.75, 6.04, 12.14], [2.23, 3.49, 13.41], [0.76, 6.09, 14.62], [2.24, 1.23, 15.2], [0.75, 3.68, 16.17], [2.24, 6.12, 17.06], [0.74, 1.22, 17.86], [2.24, 3.68, 18.79], [0.75, 6.11, 19.63], [2.24, 1.24, 20.49], [0.75, 3.67, 21.34], [2.24, 6.14, 22.26], [0.75, 1.23, 23.06], [2.25, 3.68, 23.97], [2.24, 11.0, 2.79], [0.75, 8.55, 3.7], [2.24, 13.46, 4.49], [0.74, 10.99, 5.43], [2.25, 8.56, 6.27], [0.75, 13.42, 7.12], [2.25, 10.98, 7.99], [0.75, 8.56, 8.89], [2.23, 13.43, 9.71], [0.74, 10.96, 10.61], [2.15, 8.46, 11.53], [0.74, 13.37, 12.14], [2.16, 10.88, 13.42], [0.74, 13.42, 14.62], [2.26, 8.56, 15.14], [0.74, 11.01, 16.17], [2.25, 13.44, 17.06], [0.75, 8.55, 17.86], [2.25, 11.01, 18.77], [0.75, 13.44, 19.63], [2.24, 8.58, 20.48], [0.75, 11.0, 21.34], [2.24, 13.46, 22.26], [0.75, 8.56, 23.06], [2.25, 11.01, 23.97], [5.24, 11.0, 2.79], [3.74, 8.56, 3.7], [5.24, 13.46, 4.5], [3.74, 11.0, 5.42], [5.24, 8.56, 6.26], [3.74, 13.41, 7.13], [5.23, 10.98, 7.99], [3.74, 8.52, 8.91], [5.25, 13.43, 9.71], [3.74, 10.99, 10.55], [5.32, 8.46, 11.53], [3.74, 13.37, 12.12], [5.32, 10.88, 13.42], [3.74, 13.44, 14.62], [5.22, 8.56, 15.14], [3.74, 11.0, 16.1], [5.23, 13.44, 17.06], [3.74, 8.55, 17.84], [5.23, 11.01, 18.77], [3.74, 13.44, 19.63], [5.24, 8.57, 20.48], [3.74, 11.0, 21.33], [5.24, 13.46, 22.26], [3.74, 8.56, 23.06], [5.24, 11.01, 23.97], [-0.75, 14.64, 2.8], [-2.24, 12.24, 3.65], [-0.75, 9.78, 4.55], [-2.24, 14.66, 5.41], [-0.75, 12.23, 6.24], [-2.24, 9.76, 7.15], [-0.75, 7.32, 7.99], [-2.24, 12.21, 8.83], [-0.75, 9.75, 9.74], [-2.24, 7.34, 10.6], [-0.76, 12.13, 11.48], [-0.75, 14.43, 13.36], [-2.24, 9.8, 14.55], [-0.75, 12.18, 15.28], [-2.24, 7.36, 16.17], [-0.75, 9.77, 17.02], [-2.24, 12.23, 17.92], [-0.75, 7.34, 18.77], [-2.24, 9.78, 19.61], [-0.75, 12.24, 20.51], [-2.24, 14.67, 21.35], [-0.75, 9.79, 22.2], [-2.24, 12.24, 23.1], [-0.75, 14.65, 23.96], [2.24, 7.32, 2.8], [0.75, 4.91, 3.66], [2.24, 2.45, 4.55], [0.75, 7.33, 5.41], [2.24, 4.9, 6.24], [0.75, 2.43, 7.14], [2.24, -0.01, 7.99], [0.75, 4.87, 8.84], [2.25, 2.42, 9.74], [0.76, 0.01, 10.59], [2.26, 4.8, 11.48], [0.76, 2.44, 12.19], [2.24, 7.1, 13.36], [0.76, 2.48, 14.58], [2.25, 4.85, 15.28], [0.74, 0.04, 16.16], [2.24, 2.44, 17.02], [0.75, 4.9, 17.92], [2.24, 0.01, 18.77], [0.74, 2.45, 19.61], [2.24, 4.91, 20.51], [0.75, 7.34, 21.35], [2.24, 2.46, 22.2], [0.75, 4.91, 23.1], [2.24, 7.32, 23.96], [2.24, 14.65, 2.8], [0.75, 12.24, 3.66], [2.24, 9.78, 4.55], [0.75, 14.66, 5.41], [2.24, 12.22, 6.25], [0.75, 9.76, 7.14], [2.24, 7.33, 7.99], [0.74, 12.2, 8.84], [2.25, 9.74, 9.76], [0.74, 7.34, 10.59], [2.25, 12.12, 11.5], [0.74, 9.77, 12.19], [2.25, 14.44, 13.35], [0.74, 9.81, 14.58], [2.24, 12.18, 15.27], [0.75, 7.37, 16.16], [2.25, 9.77, 17.0], [0.75, 12.23, 17.92], [2.25, 7.35, 18.77], [0.75, 9.78, 19.61], [2.24, 12.24, 20.5], [0.75, 14.67, 21.35], [2.24, 9.79, 22.2], [0.75, 12.24, 23.1], [2.24, 14.65, 23.96], [5.24, 14.65, 2.8], [3.74, 12.24, 3.65], [5.24, 9.78, 4.55], [3.74, 14.65, 5.42], [5.24, 12.22, 6.25], [3.74, 9.76, 7.15], [5.24, 7.33, 7.99], [3.74, 12.2, 8.86], [5.23, 9.74, 9.76], [3.74, 7.36, 10.61], [5.23, 12.12, 11.5], [5.23, 14.44, 13.35], [3.74, 9.8, 14.37], [5.24, 12.18, 15.27], [3.74, 7.37, 16.15], [5.23, 9.77, 17.0], [3.74, 12.22, 17.9], [5.23, 7.35, 18.77], [3.74, 9.78, 19.6], [5.24, 12.24, 20.5], [3.74, 14.67, 21.35], [5.24, 9.79, 22.2], [3.74, 12.24, 23.1], [5.24, 14.65, 23.96], [-2.24, 9.79, 12.12]], "top_of_the_easiest_route_A": [[-2.24, 11.2, 0.0], [-0.75, 8.59, 1.25], [-2.24, 13.46, 1.82], [-2.24, 13.46, 24.94], [-0.75, 8.59, 25.5], [0.75, 3.87, 0.0], [2.24, 1.26, 1.25], [0.75, 6.13, 1.82], [0.75, 6.13, 24.94], [2.24, 1.26, 25.5], [0.75, 11.2, 0.0], [2.24, 8.59, 1.25], [0.75, 13.46, 1.82], [0.75, 13.46, 24.94], [2.24, 8.59, 25.5], [3.74, 11.2, 0.0], [5.24, 8.59, 1.25], [3.74, 13.46, 1.82], [3.74, 13.46, 24.94], [5.24, 8.59, 25.5], [-2.24, 7.58, 0.0], [-0.75, 12.22, 1.2], [-2.24, 9.83, 1.9], [-2.24, 9.83, 24.85], [-0.75, 12.22, 25.56], [0.75, 0.25, 0.0], [2.24, 4.88, 1.2], [0.75, 2.5, 1.9], [0.75, 2.5, 24.85], [2.24, 4.88, 25.56], [0.75, 7.58, 0.0], [2.24, 12.22, 1.2], [0.75, 9.83, 1.9], [0.75, 9.83, 24.85], [2.24, 12.22, 25.56], [3.74, 7.58, 0.0], [5.24, 12.22, 1.2], [3.74, 9.83, 1.9], [3.74, 9.83, 24.85], [5.24, 12.22, 25.56], [-0.75, 11.01, 2.79], [-2.25, 8.57, 3.7], [-0.75, 13.48, 4.5], [-2.25, 11.02, 5.42], [-0.76, 8.59, 6.27], [-2.26, 13.45, 7.12], [-0.75, 11.03, 7.96], [-2.26, 8.59, 8.92], [-0.74, 13.5, 9.7], [-2.24, 11.07, 10.55], [-0.72, 8.54, 11.58], [-2.24, 13.47, 12.12], [-0.62, 10.91, 13.38], [-2.22, 13.35, 14.62], [-0.65, 8.44, 15.23], [-2.35, 10.82, 15.99], [-0.75, 13.37, 17.06], [-2.23, 8.5, 17.87], [-0.77, 10.96, 18.75], [-2.25, 13.41, 19.66], [-0.74, 8.54, 20.5], [-2.23, 10.97, 21.33], [-0.74, 13.44, 22.26], [-2.24, 8.54, 23.06], [-0.75, 11.0, 23.97], [2.24, 3.68, 2.79], [0.74, 1.24, 3.7], [2.24, 6.15, 4.5], [0.74, 3.69, 5.42], [2.24, 1.26, 6.27], [0.74, 6.14, 7.12], [2.23, 3.7, 7.98], [0.75, 1.26, 8.91], [2.21, 6.16, 9.7], [0.72, 3.71, 10.61], [2.16, 1.27, 11.58], [0.72, 6.14, 12.13], [2.21, 3.77, 13.24], [0.74, 6.04, 14.62], [2.26, 0.91, 15.26], [0.82, 3.54, 16.06], [2.26, 6.1, 17.08], [0.76, 1.17, 17.87], [2.26, 3.63, 18.79], [0.76, 6.07, 19.66], [2.25, 1.2, 20.49], [0.75, 3.64, 21.33], [2.25, 6.1, 22.25], [0.76, 1.21, 23.06], [2.25, 3.67, 23.97], [2.24, 11.01, 2.79], [0.75, 8.57, 3.7], [2.24, 13.48, 4.49], [0.74, 11.02, 5.42], [2.24, 8.6, 6.26], [0.73, 13.47, 7.13], [2.23, 11.04, 7.96], [0.72, 8.59, 8.89], [2.24, 13.49, 9.69], [0.73, 11.04, 10.59], [2.24, 8.59, 11.54], [0.74, 13.43, 12.15], [2.25, 10.8, 13.4], [0.75, 13.32, 14.63], [2.24, 8.48, 15.14], [0.74, 10.93, 16.16], [2.25, 13.37, 17.08], [0.75, 8.52, 17.87], [2.25, 10.96, 18.79], [0.74, 13.38, 19.64], [2.25, 8.52, 20.48], [0.76, 10.98, 21.34], [2.25, 13.44, 22.26], [0.75, 8.54, 23.05], [2.25, 11.0, 23.98], [5.24, 11.01, 2.79], [3.74, 8.57, 3.7], [5.23, 13.48, 4.5], [3.74, 11.02, 5.41], [5.23, 8.59, 6.27], [3.73, 13.46, 7.12], [5.22, 11.04, 7.97], [3.74, 8.57, 8.88], [5.22, 13.48, 9.7], [3.71, 11.04, 10.58], [5.24, 8.59, 11.6], [3.7, 13.45, 12.14], [5.12, 10.94, 13.28], [3.77, 13.32, 14.63], [5.13, 8.41, 15.21], [3.76, 10.93, 16.15], [5.25, 13.38, 17.06], [3.76, 8.52, 17.86], [5.26, 10.95, 18.76], [3.76, 13.38, 19.64], [5.24, 8.54, 20.5], [3.74, 10.98, 21.34], [5.24, 13.44, 22.27], [3.74, 8.54, 23.05], [5.24, 11.0, 23.97], [-0.75, 14.66, 2.8], [-2.25, 12.25, 3.65], [-0.75, 9.8, 4.55], [-2.25, 14.68, 5.41], [-0.75, 12.26, 6.24], [-2.25, 9.8, 7.15], [-0.76, 7.37, 7.99], [-2.25, 12.26, 8.85], [-0.77, 9.8, 9.75], [-2.26, 7.42, 10.62], [-0.76, 12.21, 11.46], [-0.76, 14.44, 13.41], [-3.9, 9.97, 14.7], [-0.77, 12.08, 15.26], [-2.21, 7.27, 16.18], [-0.76, 9.71, 16.99], [-2.25, 12.15, 17.88], [-0.74, 7.29, 18.77], [-2.24, 9.73, 19.61], [-0.75, 12.2, 20.5], [-2.24, 14.64, 21.36], [-0.75, 9.76, 22.21], [-2.24, 12.23, 23.1], [-0.75, 14.64, 23.96], [2.24, 7.32, 2.8], [0.74, 4.92, 3.65], [2.24, 2.47, 4.55], [0.74, 7.35, 5.41], [2.24, 4.92, 6.25], [0.74, 2.47, 7.15], [2.24, 0.05, 7.99], [0.73, 4.92, 8.84], [2.23, 2.47, 9.78], [0.74, 0.08, 10.61], [2.24, 4.92, 11.41], [0.71, 2.54, 12.33], [2.24, 7.12, 13.39], [2.25, 4.94, 15.34], [0.73, -0.05, 16.18], [2.26, 2.36, 17.15], [0.77, 4.82, 17.88], [2.25, -0.05, 18.78], [0.75, 2.4, 19.62], [2.25, 4.87, 20.51], [0.75, 7.31, 21.35], [2.25, 2.43, 22.21], [0.75, 4.9, 23.1], [2.25, 7.31, 23.96], [2.24, 14.66, 2.8], [0.74, 12.25, 3.65], [2.24, 9.8, 4.55], [0.74, 14.69, 5.41], [2.24, 12.26, 6.24], [0.74, 9.8, 7.14], [2.23, 7.37, 7.98], [0.74, 12.26, 8.83], [2.23, 9.8, 9.72], [0.73, 7.4, 10.58], [2.23, 12.22, 11.45], [0.75, 9.83, 12.17], [2.24, 14.4, 13.46], [0.76, 9.75, 14.57], [2.25, 12.1, 15.3], [0.77, 7.32, 16.18], [2.25, 9.72, 17.03], [0.75, 12.16, 17.92], [2.25, 7.3, 18.77], [0.75, 9.74, 19.62], [2.25, 12.2, 20.51], [0.75, 14.64, 21.35], [2.25, 9.76, 22.2], [0.75, 12.22, 23.1], [2.25, 14.64, 23.96], [5.24, 14.66, 2.8], [3.74, 12.25, 3.65], [5.24, 9.8, 4.55], [3.74, 14.68, 5.4], [5.23, 12.26, 6.25], [3.73, 9.8, 7.14], [5.23, 7.37, 7.98], [3.73, 12.26, 8.83], [5.23, 9.8, 9.75], [3.74, 7.4, 10.58], [5.21, 12.22, 11.46], [3.72, 9.84, 12.16], [5.24, 14.46, 13.4], [3.75, 9.74, 14.56], [5.27, 12.08, 15.25], [3.74, 7.32, 16.17], [5.27, 9.7, 16.99], [3.76, 12.16, 17.92], [5.24, 7.29, 18.77], [3.75, 9.74, 19.62], [5.25, 12.19, 20.5], [3.75, 14.64, 21.35], [5.24, 9.76, 22.21], [3.74, 12.23, 23.1], [5.24, 14.64, 23.96], [-2.26, 9.89, 12.28]]}, "run_times": ["search for forms and paths on the learned potential PET-MAD (239 atoms): 3,841 s on 16 vCPUs (Intel Xeon).", "r²SCAN relaxations of forms, paths and saddles in the DFT code, 19 runs (239 atoms): 13 to 103 s each on one H100.", "force constants on the learned potential PET-MAD, from which DFT's optimiser starts, 16 runs (239 atoms): 74 to 129 s each on 8 vCPUs (Intel Xeon).", "r²SCAN relaxations of forms, paths and saddles in the DFT code (239 atoms): 1,756 s on 16 vCPUs (Intel Xeon).", "search for forms and paths on the learned potential PET-MAD, 10 runs (127 to 239 atoms): 2 to 904 s each on 8 vCPUs (AMD EPYC, Intel Xeon).", "r²SCAN single point, with a search for lower electronic states, in the DFT code, 12 runs (239 to 240 atoms): 57 to 90 s each on one H100.", "PBEsol stresses of the perfect crystal, for its lattice, in the DFT code (2 atoms): 5 s on 16 vCPUs (AMD EPYC).", "PBEsol single point, with a search for lower electronic states, in the DFT code, 5 runs (239 to 240 atoms): 35 to 47 s each on one H100.", "RPBE stresses of the perfect crystal, for its lattice, in the DFT code (2 atoms): 5 s on 16 vCPUs (AMD EPYC).", "RPBE single point, with a search for lower electronic states, in the DFT code, 5 runs (239 to 240 atoms): 34 to 44 s each on one H100.", "r²SCAN relaxations of forms, paths and saddles in the DFT code, 5 runs (127 atoms): 209 to 949 s each on 8 vCPUs (AMD EPYC).", "r²SCAN single point, with a search for lower electronic states, in the DFT code, 6 runs (127 atoms): 27 to 42 s each on one H200.", "PBEsol single point, with a search for lower electronic states, in the DFT code, 3 runs (127 atoms): 20 to 25 s each on one H200.", "RPBE single point, with a search for lower electronic states, in the DFT code, 3 runs (127 atoms): 20 to 25 s each on one H200.", "r²SCAN single point, with a search for lower electronic states, in the DFT code (128 atoms): 276 s on 16 vCPUs (AMD EPYC).", "PBEsol single point, with a search for lower electronic states, in the DFT code (128 atoms): 163 s on 16 vCPUs (AMD EPYC).", "RPBE single point, with a search for lower electronic states, in the DFT code (128 atoms): 169 s on 16 vCPUs (AMD EPYC)."]}